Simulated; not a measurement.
{"formula": "Rh3CuGa2", "space_group": "P-3m1", "property": "plasma frequency and Fermi velocity", "method": {"name": "r²SCAN", "program": "The DFT code and BoltzTraP2 26.3.1", "known_error": "In our tests on 28 metals, its plasma frequencies missed the measured ones by 13% in the median and were mostly too high, most of all in the magnets Fe and FeSn, at 1.7 and 2.6 times the measured."}, "notes": ["BoltzTraP2 interpolated the bands from 2164 irreducible k-points. The sums over the Fermi surface are at 300 K, without spin–orbit coupling. The plasma frequency is Drude's, unscreened. All electrons are taken to have one mean free path λ, which isn't calculated. Correlations that make electrons heavier are left out."], "values": {"plasma_frequency_eV": 5.43, "rms_fermi_velocity_1e5_m_per_s": 5.79, "resistivity_times_mean_free_path_1e-16_ohm_m2": 10.5, "lowest_plasma_frequency_eV": 4.56, "highest_plasma_frequency_eV": 5.81, "resistivity_times_mean_free_path_along_best_axis_1e-16_ohm_m2": 9.54, "resistivity_times_mean_free_path_along_worst_axis_1e-16_ohm_m2": 13.0}, "structure": {"cell": {"a": 4.203, "c": 5.177}, "sites": [["Rh", "1a", 0, 0, 0], ["Rh", "2d", "1/3", "2/3", 0.3228], ["Cu", "1b", 0, 0, 0.5], ["Ga", "2d", "1/3", "2/3", 0.8158]], "relaxed_in": "r²SCAN", "starting_structure": "a guess, made by putting other elements into another crystal's structure, and relaxing or resizing it with learned potentials"}, "ground_state": {"method": "r²SCAN", "program": "dft", "energy_above_hull_meV_per_atom": 0, "magnetic_order": "none"}, "notes_on_the_results": {"notes": ["The plasma frequency is 5.81 eV in the ab plane and 4.56 along c, with a root mean square of 5.43. On their own k-mesh, these sums have 0.44 states per eV and atom at the Fermi level.", "The resistivity times λ is 9.54 × 10⁻¹⁶ Ω m² in the ab plane and 13.0 along c, with a harmonic mean of 10.5."]}, "run_times": {"this_property": ["r²SCAN single point with band energies, 5 runs (6 atoms, 800 k-points): from 12 s (bands at 101 k-points) to 22 s (bands at 320 k-points) on 4 vCPUs (AMD EPYC), summing to 90 s.", "r²SCAN single point with band energies, 3 runs (6 atoms, 800 k-points): from 9 s (bands at 724 k-points) to 12 s (bands at 1,082 k-points) on 16 vCPUs (AMD EPYC), summing to 32 s.", "BoltzTraP2, band interpolation and Boltzmann transport, 4 runs (6 atoms, 5 bands): from 12 s (101 irreducible k-points) to 33 s (2,164 irreducible k-points) on 4 vCPUs (Intel Xeon), summing to 69 s.", "Together these used 19 vCPU-minutes."]}}